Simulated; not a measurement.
{"formula": "SrAl2(P2O7)2", "space_group": "P-1", "property": "dielectric response", "method": {"name": "r²SCAN perturbation theory, at 0 K", "program": "dft", "known_error": "In our tests against measurements, in r²SCAN, electronic permittivities of main-group and closed-shell compounds were typically 4% too high (65 crystals), and static ones under 20 were 4% off (85, mostly measured at room temperature)."}, "notes": ["The indices and the reflectance, at normal incidence, hold well below the gap and above the vibrations, and the polarisability is by Clausius and Mossotti's relation. A single permittivity is a mean over directions, and the single index and the reflectance follow from the mean electronic permittivity. The principal indices are listed lowest first, and the birefringence is their spread.", "Tensors have x along a and y in the plane of a and b, and a Born tensor is that of the atom at its site's listed position, with a row for each direction of the field. An element's sites are numbered in the structure's order.", "The listed frequencies are harmonic, at Γ and transverse, with each degenerate set given once. Stability away from Γ wasn't calculated.", "The remaining notes are on the crystal's structure and ground state.", "The gap in r²SCAN is typically 20 to 30% too narrow, by our tests."], "structure": {"cell": {"a": 4.694, "b": 6.964, "c": 7.624, "alpha": 89.66, "beta": 87.01, "gamma": 74.29}, "sites": [["Sr", "1a", 0, 0, 0], ["Al", "1b", 0, 0, 0.5], ["Al", "1e", 0.5, 0.5, 0], ["P", "2i", 0.0257, 0.3796, 0.2474], ["P", "2i", 0.3875, 0.2333, 0.6946], ["O", "2i", 0.0937, 0.1845, 0.3436], ["O", "2i", 0.1407, 0.6434, 0.916], ["O", "2i", 0.1803, 0.0976, 0.6953], ["O", "2i", 0.1987, 0.451, 0.6364], ["O", "2i", 0.3023, 0.442, 0.2011], ["O", "2i", 0.358, 0.8205, 0.4378], ["O", "2i", 0.4762, 0.2502, 0.8851]], "relaxed_in": "r²SCAN", "starting_structure": "a guess, made by putting other elements into another crystal's structure, and relaxing or resizing it with learned potentials"}, "values": {"static_permittivity": 8.85, "electronic_permittivity": 2.64, "ionic_permittivity": 6.21, "refractive_index": 1.63, "principal_refractive_indices": [1.613, 1.621, 1.642], "birefringence": 0.03, "reflectance_below_the_gap": 0.057, "electronic_polarisability_Å3_per_formula_unit": 20.2, "static_permittivity_tensor": [[11.8, -0.15, 2.04], [-0.15, 7.13, 0.47], [2.04, 0.47, 7.63]], "electronic_permittivity_tensor": [[2.62, 0, -0.01], [0, 2.69, 0.02], [-0.01, 0.02, 2.62]], "born_charges_e": [{"site": "Sr", "mean": 2.55, "tensor": [[2.17, 0.02, -0.17], [0.05, 2.92, -0.04], [-0.02, 0.01, 2.57]]}, {"site": "Al1", "mean": 3.48, "tensor": [[3.46, -0.25, 0.21], [0.28, 3.56, -0.02], [-0.44, 0.16, 3.43]]}, {"site": "Al2", "mean": 3.16, "tensor": [[3.52, 0.18, -0.37], [0.08, 2.79, 0.03], [0.36, 0.21, 3.18]]}, {"site": "P1", "mean": 3.57, "tensor": [[3.51, 0.04, -0.03], [-0.15, 3.79, 0.12], [-0.06, -0.38, 3.4]]}, {"site": "P2", "mean": 3.53, "tensor": [[3.59, -0.05, 0.09], [-0.12, 3.68, 0.15], [-0.03, 0.41, 3.33]]}, {"site": "O1", "mean": -1.69, "tensor": [[-1.11, -0.14, 0.05], [-0.19, -2.26, 0.64], [0.09, 0.69, -1.7]]}, {"site": "O2", "mean": -1.72, "tensor": [[-1.77, 0.1, -0.53], [0.08, -1.58, -0.15], [-0.63, -0.06, -1.81]]}, {"site": "O3", "mean": -1.71, "tensor": [[-1.98, -0.57, -0.14], [-0.71, -1.59, -0.07], [-0.08, -0.14, -1.57]]}, {"site": "O4", "mean": -1.69, "tensor": [[-1.24, 0.69, 0.05], [0.79, -2.63, -0.25], [0.11, -0.28, -1.2]]}, {"site": "O5", "mean": -1.59, "tensor": [[-2.18, -0.38, 0.54], [-0.3, -1.15, 0.14], [0.45, 0.2, -1.43]]}, {"site": "O6", "mean": -1.63, "tensor": [[-1.92, 0.45, 0.56], [0.46, -1.39, -0.37], [0.63, -0.36, -1.57]]}, {"site": "O7", "mean": -1.67, "tensor": [[-1.47, -0.1, -0.43], [-0.05, -1.5, -0.18], [-0.43, -0.26, -2.03]]}], "infrared_active_frequencies_cm-1": [44, 109, 142, 162, 216, 233, 269, 282, 291, 307, 335, 338, 346, 386, 419, 429, 450, 481, 493, 528, 571, 587, 612, 645, 661, 768, 961, 1015, 1056, 1066, 1142, 1193, 1220], "permittivity_that_each_adds": [2.25, 0.58, 0.37, 0.01, 0.02, 0.0, 0.04, 0.09, 0.04, 0.2, 0.44, 0.23, 0.06, 0.17, 0.23, 0.18, 0.03, 0.34, 0.08, 0.0, 0.01, 0.1, 0.03, 0.02, 0.08, 0.04, 0.13, 0.12, 0.08, 0.04, 0.06, 0.08, 0.06], "other_optical_frequencies_cm-1": [115, 141, 156, 212, 230, 250, 265, 291, 351, 375, 415, 431, 478, 507, 529, 548, 580, 590, 640, 791, 941, 1012, 1051, 1080, 1133, 1179, 1266], "highest_polar_longitudinal_frequency_cm-1": 1308}, "ground_state": {"method": "r²SCAN", "program": "dft", "energy_above_hull_meV_per_atom": 0, "magnetic_order": "none"}, "notes_on_the_results": {"notes": ["Of the 6.21 that the ions add to the mean permittivity, 2.25 comes from the vibration at 44 cm⁻¹ (kinetic energy 81% Sr and 10% O) and 0.58 from that at 109 cm⁻¹ (75% Sr and 15% O). The polar vibrations' mean frequency, weighted by what each adds and taken over inverse squares, is 71 cm⁻¹.", "The lowest optical vibration's kinetic energy is 81% Sr and 10% O, and the highest one's 62% O and 38% P.", "The structure's symmetry forbids piezoelectricity."]}, "run_times": {"this_property": ["r²SCAN DFPT Γ-point phonons, permittivity and Born charges with their ground state (21 atoms, 40 k-points, further k-points of its own for the field's response): 44 s on 16 vCPUs (AMD EPYC)."]}}